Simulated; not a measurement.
{"reaction": "MoH2(EtCp)2 + HCOOH → MoH(EtCp)2(HCOO) + H2", "what": "Protolysis in the gas: the HCOO of HCOOH takes the place of H on Mo, and that leaves with its H.", "abbreviations": {"EtCp": "ethylcyclopentadienyl, C7H9", "HCOO": "formate"}, "about": "One reaction of two uncharged molecules in the gas. The first is a precursor for atomic layer or chemical vapour deposition, a fragment of one or the product of its earlier exchanges, and the other a co-reactant, etchant, by-product or radical that it may meet. Such reactions run where doses overlap, and are only analogues of those on a surface. The reaction was listed by rule, so the same pair may react faster in another way, and its molecules may never have been made. Each is taken as a monomer, though some, such as BH3 and many of Al's, dimerise. Formulas show which atoms are joined, and no multiple bonds.", "method": {"program": "PySCF 2.15.1, in Gaussian basis sets with density fitting. Elements beyond Kr have scalar-relativistic core potentials, and lighter ones no relativity.", "search": "The learned potential OrbMol-v2 searched each molecule's shapes, conformers and spins. It sought the path from random guesses with the bonds half made, and by drawing the free molecules together, and followed each saddle down on both sides. Isomers of one complex are taken to interconvert freely.", "structures": "The lowest few forms of each molecule and the lowest path's saddles were relaxed in ωB97X-D3(BJ), in def2-TZVP with def2-SVP on C and H. So were that path's intermediates, and the reactants' complex and the deepest one where the potential binds them by over 34 kJ/mol, in one whole spin. That functional also gave the harmonic vibrations (by finite differences), the dipoles, the Mayer bond orders and the Hirshfeld charges, whose free atoms are spherical, spin-restricted Hartree–Fock ones.", "energies": "Single points on those structures in def2-TZVPD, with no counterpoise correction. ωB97M-V is the main method, and each molecule has the spin that is lowest in it. Open shells are unrestricted, and so is a singlet saddle, pair's complex or molecule with a partly filled d shell, where ωB97X-D3(BJ) finds that lower. Those states were tested for stability only in that functional, from which the others start. The d⁰ molecules of Cr, Ru and Os were tested too, unless a doubt says otherwise, but are taken as open shells only where all four functionals prefer that by 8 kJ/mol or more, since exact exchange favours it. Other singlet molecules are restricted and untested. r²SCAN has no exact exchange, and usually puts barriers too low. Spin–orbit coupling is left out, but for the levels of free O, OH and halogen atoms, which are from separate first-order PBE0 runs in our DFT code.", "thermal_terms": "Ideal gases at 1 bar, of rigid rotors with unscaled harmonic vibrations, each in one conformer. The entropy of modes under about 100 cm⁻¹ is damped by Grimme's formula. All the methods share these terms.", "rates": "Transition-state theory from the free reactants over each saddle, with Eckart's tunnelling. That is in series with their meeting, as hard spheres 5 Å across, and with the products' parting, by detailed balance with such a meeting (or for a single product, with its falling apart at kT/h). They're forward rates, in the limit of high pressure, with any complex in a steady state. An error of 10 kJ/mol changes one eightfold at 300 °C. The shared entropies' error can be tenfold too, and isn't in the spread."}, "known_errors": ["Against measurements on small molecules, ωB97M-V missed three of our five marks. Its reaction enthalpies are off by 7 kJ/mol on average (8%) in 27 cases with no transition metal, which passed, and by 20 (24%) in 14 with one, which missed. Its 16 rates of abstraction are off threefold on average, which passed. Its 12 other rates are off twentyfold, and their changes between like cases by 106%, which missed. The worst are its only two of transition metals: Ti(NMe2)4 with NH3 is ten million times too slow, for no known reason, and Fe(CO)4 with H2, which changes spin, 20,000 times too fast. Its 20 activation energies are off by 7 kJ/mol (42%), which missed. In that order CCSD(T), which lacks that Ti case, is off by 6%, 16%, elevenfold, eightfold and 21%. Four more cases have no calculated rate. Nearly all the rates are of silanes and germanes, and none is of Mo, W, Ru, Rh or Ir, nor of an exchange between centres, a silylation, an addition to an oxo or a transfer of O.", "In 47 random cases with a rate, most of them small, a separate search from other random starts gave one over ten times higher in 1 (2%), by 300,000 times, and over ten times lower in 2.", "DFT refines only the potential's lowest saddle for a stage, unless that fails. "], "molecules": {"MoH2(EtCp)2": {"spin": "singlet", "reacting_bonds": ["Mo–H 1.67 Å, order 0.84"], "charges_e": ["Mo +0.35"], "dipole_D": 0.99, "symmetry_number": 1}, "HCOOH": {"spin": "singlet", "reacting_bonds": ["H–O 0.97 Å, order 0.95"], "dipole_D": 1.52, "symmetry_number": 1}, "MoH(EtCp)2(HCOO)": {"spin": "singlet", "reacting_bonds": ["Mo–O 2.11 Å, order 0.52; summed over that group's 2 donor atoms, 0.58"], "charges_e": ["Mo +0.48"], "dipole_D": 3.77, "symmetry_number": 1}, "H2": {"spin": "singlet", "reacting_bonds": ["H–H 0.76 Å, order 1.00"], "dipole_D": 0.0, "symmetry_number": 2}}, "reaction_enthalpy_at_298_K_kJ_mol": {"ωB97M-V": -25.3, "PW6B95-D3(BJ)": -29.4, "PBE0-D3(BJ)": -14.7, "r²SCAN-D4": -35.0, "range": "20.3 kJ/mol, 78% of their mean size", "signs": "agree"}, "of_which_zero_point_kJ_mol": -17.2, "reaction_entropy_at_298_K_J_mol_K": -63.4, "ωB97M-V_reaction_free_energy_at_1_bar_kJ_mol": {"100 °C": -1.5, "200 °C": 4.7, "300 °C": 10.4, "400 °C": 16.0}, "paths": [{"whole_spin": "singlet", "tries": 224, "path": "The lowest found. A lower one may exist.", "stages": [{"saddle_between": "the reactants' complex and the products' complex, by descents on the potential, whose saddle is like this one", "imaginary_mode_cm-1": "541i", "enthalpy_over_the_free_reactants_at_298_K_kJ_mol": {"ωB97M-V": 131.8, "PW6B95-D3(BJ)": 122.1, "PBE0-D3(BJ)": 134.7, "r²SCAN-D4": 120.3, "range": "14.4 kJ/mol, 11% of their mean size", "signs": "agree"}, "of_which_zero_point_kJ_mol": -9.5, "entropy_at_298_K_J_mol_K": -171.1, "parting": ["Mo–H 2.37 Å, order 0.17", "H–O 1.91 Å, order 0.03"], "forming": ["Mo–O 2.94 Å, order 0.18; summed over that group's 2 donor atoms, 0.23", "H–H 0.78 Å, order 0.80"], "other_bonds_between_the_two": ["Mo–H 2.38 Å, order 0.16"], "charge_on_the_first_reactants_atoms_e": 0.55, "structure_Å": "Mo 0.00 0.00 0.00; C 2.96 -0.77 2.56; H 2.41 -1.65 2.19; H 3.72 -0.49 1.80; H 3.50 -1.06 3.47; C 1.99 0.37 2.85; H 2.53 1.20 3.36; H 1.20 0.03 3.54; C 1.31 0.99 1.66; C 0.02 1.58 1.69; H -0.67 1.46 2.52; C -0.27 2.21 0.45; H -1.16 2.79 0.21; C 0.87 1.99 -0.39; H 1.02 2.40 -1.39; C 1.84 1.22 0.35; H 2.83 0.93 0.00; C 2.54 -3.21 -0.54; H 2.95 -4.15 -0.13; H 2.85 -2.39 0.12; H 3.01 -3.06 -1.53; C 1.02 -3.29 -0.65; H 0.55 -3.56 0.31; H 0.74 -4.09 -1.36; C 0.37 -2.02 -1.13; C 1.00 -0.92 -1.79; H 2.06 -0.83 -2.00; C -0.03 -0.01 -2.21; H 0.13 0.88 -2.82; C -1.29 -0.51 -1.77; H -2.27 -0.08 -1.98; C -1.02 -1.73 -1.08; H -1.72 -2.34 -0.52; H -2.29 0.02 0.60; H 0.80 -1.12 0.89; O -1.14 -3.00 1.70; C -1.07 -2.22 2.67; H -1.20 -2.65 3.69; O -0.87 -0.96 2.63; H -2.01 -0.36 1.23"}], "lowest_complexes_found": [{"what": "the reactants' complex", "enthalpy_over_the_free_reactants_at_298_K_kJ_mol": {"ωB97M-V": -40.1, "PW6B95-D3(BJ)": -38.2, "PBE0-D3(BJ)": -41.8, "r²SCAN-D4": -40.3, "range": "3.6 kJ/mol, 9% of their mean size", "signs": "agree"}, "entropy_at_298_K_J_mol_K": -160.2, "parting": ["Mo–H 1.68 Å, order 0.83", "H–O 1.00 Å, order 0.88"], "forming": ["Mo–O 3.65 Å, order 0.00", "H–H 1.73 Å, order 0.04"], "charge_on_the_first_reactants_atoms_e": 0.08}]}], "rates": {"°C": [100, 200, 300, 400], "log10_rate_constant_cm3_per_molecule_and_s": {"ωB97M-V": [-33.8, -29.7, -27.0, -25.1], "PW6B95-D3(BJ)": [-32.4, -28.6, -26.1, -24.3], "PBE0-D3(BJ)": [-34.2, -30.0, -27.3, -25.3], "r²SCAN-D4": [-32.1, -28.4, -26.0, -24.2], "range": [2.1, 1.6, 1.3, 1.1]}, "ωB97M-V_log10_chance_per_collision": [-24.3, -20.3, -17.7, -15.8], "ωB97M-V_limited_at_300_°C_by": "a saddle", "ωB97M-V_tunnelling_factor_at_the_highest_saddle": [1.2, 1.1, 1.1, 1.1]}, "run_times": ["search over shapes, conformers and spins, with the learned potential OrbMol-v2, 2 runs (35 to 38 atoms): 283 to 619 s each on 16 vCPUs (AMD EPYC, Intel Xeon).", "ωB97X-D3(BJ) relaxations and vibrations, and single points in four functionals, in PySCF, 2 runs (35 to 38 atoms): 4,807 to 18,637 s each on 16 vCPUs (AMD EPYC).", "search over shapes, conformers and spins, with the learned potential OrbMol-v2, 2 runs (2 to 5 atoms): 12 to 21 s each on 4 vCPUs (AMD EPYC, Intel Xeon).", "ωB97X-D3(BJ) relaxations and vibrations, and single points in four functionals, in PySCF, 2 runs (2 to 5 atoms): 8 to 63 s each on 4 vCPUs (AMD EPYC).", "search for a reaction's path, with the learned potential OrbMol-v2, 2 runs (40 atoms): 4,899 to 5,176 s each on 16 vCPUs (AMD EPYC).", "ωB97X-D3(BJ) saddle search and vibrations, and single points in four functionals, in PySCF (40 atoms): 12,127 s on 16 vCPUs (AMD EPYC).", "ωB97X-D3(BJ) relaxation of a complex, its vibrations, and single points in four functionals, in PySCF (40 atoms): 16,358 s on 16 vCPUs (AMD EPYC)."]}